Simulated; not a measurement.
{"formula": "Bi3O4At", "space_group": "P4/mmm", "property": "orbital make-up of the electronic states", "method": {"name": "r²SCAN, with Löwdin's projections of the states", "program": "our DFT code", "known_error": "In our tests on 61 crystals, our DFT code and VASP agreed within 0.05 eV on a centre and 1 point on a share nine times in ten, but another choice of orbitals often changes a share by 10 to 60% of itself, and typically moves a centre by 0.1 eV, or by 0.3 for an early metal's d and 0.7 for a metal's p."}, "notes": ["Our DFT code projects the states on free atoms' orbitals, made orthogonal by Löwdin's method, and our own script averages over energy, so counts and shares are approximate.", "A shell's centre is the mean energy of the middle 80% of its filled states, over all its element's atoms, and its marks are the means around their 10% and 90% points. Its count includes its share of the bonds, so a formally empty shell has one too.", "What a shell has below the lowest energy that is counted, as in the 2s bands of N, O and F, is left out, so its count can be short.", "Energies are from the valence-band top, and states are counted down to −12 eV, or −17 for Bi 6s. A shell may have gaps between its marks, so its centre is a mean and needn't be a level. Weight in a distant band can pull a mark far out, and the centre too.", "The shares of the highest filled and the lowest empty state are means over any states that are degenerate with them. Those within 0.3 eV can differ, since a flatter band nearby can outweigh that state.", "The rest of the states lies in shells that aren't named, such as most elements' outer s, or in no orbital, as between the atoms.", "These states are calculated without spin–orbit coupling, which would split At 6p and Bi 6p, and could mix or swap the make-up of the band edges.", "The remaining notes are on the crystal's structure and ground state.", "Nearly all the compounds of At from which the hull is built are copies of like elements' compounds, so a missing competing phase is likelier than usual.", "Spin–orbit coupling, left out unless a result names it, is strong in At. In our r²SCAN tests it raised four astatides' formation energies by 0.2 eV per At atom, lowered KAtF₄'s by as much, and narrowed the astatides' gaps by up to 0.9 eV.", "The ground state's two gaps alone don't show whether spin–orbit coupling has inverted the bands.", "With spin–orbit coupling a gap in r²SCAN is usually too narrow, unless the bands are inverted, so it needn't be nearer the real one than the gap without."], "structure": {"cell": {"a": 3.994, "c": 9.909}, "sites": [["Bi", "1a", 0, 0, 0], ["Bi", "2h", 0.5, 0.5, 0.2546], ["O", "4i", 0, 0.5, 0.1484], ["At", "1b", 0, 0, 0.5]], "relaxed_in": "r²SCAN", "starting_structure": "a guess, made by putting other elements into another crystal's structure, with its cell estimated from like compounds, by learned potentials and a fit to DFT's volumes"}, "values": {"filled_shells": {"Bi 6s": {"electrons_per_atom": 1.8, "centre_eV": -9.11, "lower_mark_eV": -10.8, "upper_mark_eV": -1.5}, "Bi 6p": {"electrons_per_atom": 1.4, "centre_eV": -4.14, "lower_mark_eV": -5.5, "upper_mark_eV": -2.3}, "O 2p": {"electrons_per_atom": 5.0, "centre_eV": -3.19, "lower_mark_eV": -6.3, "upper_mark_eV": -1.2}, "At 6p": {"electrons_per_atom": 5.4, "centre_eV": -1.67, "lower_mark_eV": -3.7, "upper_mark_eV": -0.5}}, "shares_within_0.3_eV_of_the_valence_band_top_percent": {"At 6p": 95, "O 2p": 3, "Bi 6p": 1, "Bi 6s": 1, "the rest": 1}, "shares_within_0.3_eV_of_the_conduction_band_bottom_percent": {"Bi 6p": 78, "At 6p": 4, "Bi 6s": 2, "O 2p": 2, "the rest": 14}, "shares_of_the_highest_filled_state_percent": {"At 6p": 99, "the rest": 1}, "shares_of_the_lowest_empty_state_percent": {"Bi 6p": 82, "Bi 6s": 2, "O 2p": 1, "the rest": 15}}, "ground_state": {"method": "r²SCAN", "program": "our DFT code", "energy_above_hull_meV_per_atom": 26, "magnetic_order": "none"}, "notes_on_the_results": {"notes": ["The remaining notes are on the crystal's structure and ground state.", "Another structure of this formula, one built by analogy with a form of Bi₃O₄I, in space group Pnna, lies 7 meV per atom below the crystal.", "At its size, the gap in r²SCAN is typically 20 to 40% too narrow, by our tests, and can be under half the real one."]}, "run_times": {"this_property": ["Our DFT code, r²SCAN single point with density of states (8 atoms, 192 k-points, 1,176-point k-mesh for the density of states): 11 s on 16 vCPUs (Intel Xeon)."]}}